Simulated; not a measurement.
{"material": "R-3m RbLaSe₂(10-14) on I4/mmm SnF₄(001)", "family": "junctions of semiconductors and insulators", "design": {"substrate": "SnF4", "film": "RbLaSe2", "fit": 1}, "method": "One abrupt interface between two stoichiometric slabs in vacuum, at 0 K, with the film strained to the substrate. Indices are on the axes of each space group's standard setting. Each crystal was relaxed beforehand in r²SCAN+rVV10 in VASP. The learned potential PET-MAD ranked its faces and endings, and with D3 chose the arrangement, and but for magnetic metals and some other magnets set the film's thinning and inner displacements and each slab's far face, which DFT holds as they are. r²SCAN+rVV10 in our DFT code (PAW, 480 eV, dipole correction) relaxed up to 6 Å on each side of the interface, and the same atoms of each slab alone, for up to three pairs of endings. The values are those of the pair with the highest work of separation less the cost of its two cuts, which is the potential's less what the bare slabs gain in DFT. Band edges are those of the unstrained bulk crystals in HSE06, plus any spin–orbit shift from r²SCAN in VASP, lined up by the atoms' potentials in each slab's middle, and followed to the interface along any field there.", "check_against_measurements": {"summary": "The valence offsets were compared with published measurements on 103 pairs, whatever face was measured, and the conduction offsets on 40, many of them derived from measured gaps. They were 0.91 and 0.93 eV off (root mean square). Half of the valence offsets were within 0.38 eV, but 19 missed by over 1 eV, and the worst by 3.9 eV. Sorted afterwards, those with a face that is said to be made neutral by a partly filled plane, or with a warning of a field, did no better than predicting no change, and those with a gap of over 6 eV were about 1.2 eV off. The work and the dipole are unchecked. About a fifth of the library was added after this comparison: most of its magnets, ordered alloys and semimetals, every crystal of over 24 atoms, and those with Pr, Nd or a noble gas.", "properties": {"valence offset": {"bar": "missed, with a mean error in a change of 0.92 eV, against a bar of 0.35 and 1.76 for predicting no change", "least_change_taken_as_resolved": "0.95 eV"}, "conduction offset": {"bar": "missed, with a mean error in a change of 0.70 eV, against a bar of 0.35 and 1.42 for predicting no change", "least_change_taken_as_resolved": "0.95 eV"}}}, "known_limit": "Our DFT code often warns that a k-mesh, which is shifted off Γ, lacks the crystal's symmetry. For 107 bulk crystals with that warning, the HSE06 gaps were within 0.1 eV of VASP's. Its effect on the slabs is untested.", "warnings": ["Nothing tests how far the two crystals would react in time, or whether this interface could be grown. Other faces, endings or oxygen contents can give very different values."], "caution": "Some of these results are doubtful; see the notes after them.", "substrate": {"formula": "SnF4", "space_group": "I4/mmm", "lattice_lengths_A": [4.065, 4.065, 7.606], "face": "(001)", "cells_in_the_ending": 1, "outer_planes_before_relaxing": "F, SnF₂ at 1.9 Å", "on_the_relaxed_bare_face": "each element's outermost atom lies at a depth of 0.0 Å for F and 1.9 Å for Sn", "hse06_gap_eV": 5.54, "r2scan_rvv10_gap_without_spin_orbit_coupling_eV": 4.07, "spin_orbit_coupling_included": true, "bare_ionisation_energy_eV": 12.5, "bare_electron_affinity_eV": 6.96}, "film": {"formula": "RbLaSe2", "space_group": "R-3m", "lattice_lengths_A": [4.443, 4.443, 23.658], "face": "(10-14)", "cells_in_the_ending": 1, "outer_planes_before_relaxing": "RbLaSe, Se at 0.4 Å", "on_the_relaxed_bare_face": "each element's outermost atom lies at a depth of 0.0 Å for Se, 0.0 Å for Rb and 0.4 Å for La", "note": "The lattice lengths are the unstrained crystal's, and the bare levels the strained film's.", "hse06_gap_eV": 2.87, "r2scan_rvv10_gap_without_spin_orbit_coupling_eV": 2.58, "spin_orbit_coupling_included": true, "bare_ionisation_energy_eV": 5.02, "bare_electron_affinity_eV": 2.15}, "fit": "2 cells of RbLaSe₂(10-14) on 5 of SnF₄(001), with [20-2-1] along [120], in 82.6 Å² and 173 atoms; the film is strained by +2.3% and −3.4% in the plane and +0.5% along its normal", "values": {"valence_offset_eV": 5.39, "conduction_offset_eV": 2.71, "work_of_separation_J_per_m2": 0.38, "shortest_distance_across_A": 2.62, "interface_dipole_eV": -2.1, "alignment": "staggered (type II), with the lower conduction edge in SnF₄ and the higher valence edge in RbLaSe₂"}, "standard_errors": {"valence_offset_eV": 0.2, "conduction_offset_eV": 0.2, "interface_dipole_eV": 0.2}, "definitions": {"valence_offset_eV": "The film's valence edge less the substrate's.", "conduction_offset_eV": "The film's conduction edge less the substrate's.", "work_of_separation_J_per_m2": "The energy to part the interface into two relaxed slabs, with the film still strained.", "shortest_distance_across_A": "The shortest distance between an atom of the substrate and one of the film.", "interface_dipole_eV": "How far joining raises the film's levels against the substrate's, from where a common vacuum level puts them.", "standard_errors": "Rough allowances for tied endings, a field in a slab, charge in r²SCAN's bands or a semimetal's gap on the k-mesh. They aren't statistical, and leave out the method's own error."}, "search": ["the learned potential PET-MAD, with D3's dispersion, relaxed 32 placings, and has a work of separation of 0.70 J/m² for this one", "SnF₄ ends, before relaxing and in one cell of its face, in F, SnF₂ at 1.9 Å", "RbLaSe₂ ends, before relaxing and in one cell of its face, in RbLaSe, Se at 0.4 Å"], "other_endings": [], "bonding": "shortest distance across 2.62 Å (La–F, the film's atom first); contacts within 1.17 times their covalent radii and 0.7 Å of both atoms' shortest: La–F 2.4 per nm² at 2.62–2.64 Å, Rb–F 4.8 per nm² at 2.93–3.07 Å", "structure": {"cell_A": [[4.065, 8.129, 0.0], [-8.129, 4.065, 0.0], [0.0, 0.0, 51.2]], "symbols": "F Sn F F F F Sn F F F F Sn F F F F Sn F F F F Sn F F F F Sn F F F F Sn F F F F Sn F F F F Sn F F F F Sn F F F F Sn F F F F Sn F F F F Sn F F F F Sn F F F F Sn F F F F Sn F F F F Sn F F F F Sn F F F F Sn F F F F Sn F F F F Sn F F F F Sn F F F F Sn F F F F Sn F F F F Sn F F F Se Rb La Se Se Rb La Se Se Rb La Se Se Rb La Se Se Rb La Se Se Rb La Se Se Rb La Se Se Rb La Se Se Rb La Se Se Rb La Se Se Rb La Se Se Rb La Se", "substrate_atoms": 125, "positions_from_the_learned_potential_A": [[-4.08, 4.07, 6.57], [-4.07, 4.06, 8.44], [-4.07, 6.09, 8.43], [-2.04, 4.06, 8.43], [-0.0, 8.13, 10.33], [-2.03, 6.1, 10.47], [-2.03, 6.1, 12.36], [-2.03, 4.06, 12.36], [-4.06, 6.1, 12.36], [-2.03, 6.1, 14.26], [-4.06, 4.06, 14.26], [-4.06, 4.06, 16.16], [-4.06, 6.1, 16.16], [-2.03, 4.06, 16.16], [-0.0, 8.13, 18.06], [-2.03, 6.1, 18.06], [-2.03, 6.1, 19.96], [-2.03, 4.06, 19.96], [-4.06, 6.1, 19.96], [-2.03, 6.1, 21.89], [-4.05, 4.07, 21.92], [-4.06, 4.09, 23.8], [-4.06, 6.13, 23.92], [-2.02, 4.08, 24.01], [0.02, 8.17, 25.67], [-4.08, 8.13, 6.57], [-4.07, 8.13, 8.44], [-4.07, 10.16, 8.43], [-2.04, 8.13, 8.43], [-4.07, 4.07, 10.33], [-2.03, 10.16, 10.47], [-2.03, 10.16, 12.36], [-2.03, 8.13, 12.36], [-4.06, 10.16, 12.36], [-2.03, 10.16, 14.26], [-4.06, 8.13, 14.26], [-4.06, 8.13, 16.16], [-4.06, 10.16, 16.16], [-2.03, 8.13, 16.16], [-4.06, 4.06, 18.06], [-2.03, 10.16, 18.06], [-2.03, 10.16, 19.96], [-2.03, 8.13, 19.96], [-4.06, 10.16, 19.96], [-2.03, 10.16, 21.88], [-4.07, 8.1, 21.81], [-4.05, 8.15, 23.69], [-4.06, 10.18, 23.75], [-2.0, 8.12, 23.83], [-4.12, 4.22, 25.74], [4.05, 8.13, 6.57], [4.06, 8.13, 8.44], [-0.0, 2.03, 8.43], [-6.1, 4.06, 8.43], [-4.07, 8.13, 10.33], [-6.1, 6.1, 10.47], [-6.1, 6.1, 12.36], [-6.1, 4.06, 12.36], [-0.0, 2.03, 12.36], [-6.1, 6.1, 14.26], [-8.13, 4.06, 14.26], [0.0, 0.0, 16.16], [-0.0, 2.03, 16.16], [-6.1, 4.06, 16.16], [-4.06, 8.13, 18.06], [-6.1, 6.1, 18.06], [-6.1, 6.1, 19.96], [-6.1, 4.06, 19.96], [-0.0, 2.03, 19.96], [-6.1, 6.1, 21.89], [-8.11, 4.09, 21.82], [-8.12, 4.07, 23.69], [0.0, 2.03, 23.87], [-6.09, 4.07, 23.92], [-3.91, 8.29, 25.58], [-0.01, 4.07, 6.57], [-0.0, 4.06, 8.44], [-0.0, 6.09, 8.43], [2.03, 4.06, 8.43], [-0.0, 0.0, 10.33], [2.03, 6.1, 10.47], [2.03, 6.1, 12.36], [2.03, 4.06, 12.36], [-0.0, 6.1, 12.36], [2.03, 6.1, 14.26], [0.0, 4.06, 14.26], [-0.0, 4.06, 16.16], [-0.0, 6.1, 16.16], [2.03, 4.06, 16.16], [4.06, 8.13, 18.06], [2.03, 6.1, 18.06], [2.03, 6.1, 19.96], [2.03, 4.06, 19.96], [-0.0, 6.1, 19.96], [2.03, 6.1, 21.88], [-0.02, 4.09, 21.91], [0.02, 4.06, 23.79], [0.03, 6.09, 23.99], [-6.08, 8.14, 23.91], [3.96, 8.05, 25.6], [-0.01, 8.13, 6.57], [-0.0, 8.13, 8.44], [-0.0, 10.16, 8.43], [2.03, 8.13, 8.43], [-0.0, 4.07, 10.33], [-2.03, 2.03, 10.47], [-2.03, 2.03, 12.36], [2.03, 8.13, 12.36], [-4.06, 2.03, 12.36], [-2.03, 2.03, 14.26], [0.0, 8.13, 14.26], [-0.0, 8.13, 16.16], [-4.06, 2.03, 16.16], [2.03, 8.13, 16.16], [-0.0, 4.06, 18.06], [-2.03, 2.03, 18.06], [-2.03, 2.03, 19.96], [2.03, 8.13, 19.96], [-4.06, 2.03, 19.96], [-2.04, 2.04, 21.88], [0.01, 8.13, 21.87], [0.01, 8.14, 23.75], [-4.06, 2.06, 23.96], [2.03, 8.13, 23.85], [0.08, 3.87, 25.72], [-1.34, 10.59, 44.63], [-4.54, 9.27, 44.57], [-6.62, 5.12, 44.24], [-3.67, 5.94, 44.22], [-6.56, 5.23, 41.35], [-1.61, 10.06, 41.23], [-3.61, 6.04, 41.24], [-4.77, 8.83, 41.02], [-3.63, 6.01, 38.2], [-6.8, 4.76, 37.99], [-4.77, 8.82, 37.99], [-1.84, 9.59, 37.78], [-4.75, 8.84, 34.96], [-3.86, 5.55, 34.75], [-1.83, 9.61, 34.75], [-7.03, 4.29, 34.54], [-1.85, 9.58, 31.8], [-5.01, 8.32, 31.54], [-7.06, 4.25, 31.45], [-4.14, 4.99, 31.35], [-7.02, 4.35, 28.57], [2.0, 7.15, 27.69], [-0.02, 3.15, 28.33], [-5.3, 7.81, 28.33], [2.73, 8.56, 44.63], [-0.47, 7.24, 44.57], [-2.55, 3.09, 44.24], [0.4, 3.91, 44.22], [-2.49, 3.2, 41.35], [2.46, 8.02, 41.23], [0.45, 4.01, 41.24], [-0.7, 6.79, 41.02], [0.44, 3.98, 38.2], [-2.73, 2.72, 37.99], [-0.7, 6.79, 37.99], [2.22, 7.56, 37.78], [-0.69, 6.81, 34.96], [0.2, 3.52, 34.75], [2.24, 7.58, 34.75], [-2.97, 2.26, 34.54], [2.22, 7.55, 31.8], [-0.95, 6.3, 31.5], [-2.99, 2.21, 31.45], [-0.08, 2.99, 31.36], [-2.93, 2.28, 28.55], [-2.07, 9.12, 27.71], [-4.09, 5.11, 28.32], [-1.26, 5.82, 28.25]], "relaxed_positions_A": [[-4.08, 4.07, 6.57], [-4.07, 4.06, 8.44], [-4.07, 6.09, 8.43], [-2.04, 4.06, 8.43], [-0.0, 8.13, 10.33], [-2.03, 6.1, 10.47], [-2.03, 6.1, 12.36], [-2.03, 4.06, 12.36], [-4.06, 6.1, 12.36], [-2.03, 6.1, 14.26], [-4.06, 4.06, 14.26], [-4.06, 4.06, 16.16], [-4.06, 6.1, 16.16], [-2.03, 4.06, 16.16], [0.0, 8.13, 18.06], [-2.03, 6.1, 18.06], [-2.03, 6.1, 19.96], [-2.03, 4.06, 19.96], [-4.06, 6.1, 19.96], [-2.03, 6.09, 21.87], [-4.04, 4.07, 21.93], [-4.07, 4.08, 23.82], [-4.07, 6.11, 23.9], [-2.03, 4.07, 24.01], [0.02, 8.17, 25.69], [-4.08, 8.13, 6.57], [-4.07, 8.13, 8.44], [-4.07, 10.16, 8.43], [-2.04, 8.13, 8.43], [-4.07, 4.07, 10.33], [-2.03, 10.16, 10.47], [-2.03, 10.16, 12.36], [-2.03, 8.13, 12.36], [-4.06, 10.16, 12.36], [-2.03, 10.16, 14.26], [-4.06, 8.13, 14.26], [-4.06, 8.13, 16.16], [-4.06, 10.16, 16.16], [-2.03, 8.13, 16.16], [-4.06, 4.06, 18.06], [-2.03, 10.16, 18.06], [-2.03, 10.16, 19.96], [-2.03, 8.13, 19.96], [-4.06, 10.16, 19.96], [-2.02, 10.16, 21.87], [-4.08, 8.1, 21.82], [-4.05, 8.14, 23.72], [-4.06, 10.18, 23.73], [-2.01, 8.12, 23.8], [-4.16, 4.21, 25.76], [4.05, 8.13, 6.57], [4.06, 8.13, 8.44], [-0.0, 2.03, 8.43], [-6.1, 4.06, 8.43], [-4.07, 8.13, 10.33], [-6.1, 6.1, 10.47], [-6.1, 6.1, 12.36], [-6.1, 4.06, 12.36], [0.0, 2.03, 12.36], [-6.1, 6.1, 14.26], [-8.13, 4.06, 14.26], [0.0, 0.0, 16.16], [0.0, 2.03, 16.16], [-6.1, 4.06, 16.16], [-4.06, 8.13, 18.06], [-6.1, 6.1, 18.06], [-6.1, 6.1, 19.96], [-6.1, 4.06, 19.96], [0.0, 2.03, 19.96], [-6.1, 6.1, 21.87], [-8.11, 4.09, 21.81], [-8.13, 4.07, 23.71], [0.0, 2.02, 23.82], [-6.1, 4.06, 23.9], [-3.9, 8.28, 25.61], [-0.01, 4.07, 6.57], [-0.0, 4.06, 8.44], [-0.0, 6.09, 8.43], [2.03, 4.06, 8.43], [-0.0, 0.0, 10.33], [2.03, 6.1, 10.47], [2.03, 6.1, 12.36], [2.03, 4.06, 12.36], [0.0, 6.1, 12.36], [2.03, 6.1, 14.26], [0.0, 4.06, 14.26], [0.0, 4.06, 16.16], [0.0, 6.1, 16.16], [2.03, 4.06, 16.16], [4.06, 8.13, 18.06], [2.03, 6.1, 18.06], [2.03, 6.1, 19.96], [2.03, 4.06, 19.96], [0.0, 6.1, 19.96], [2.03, 6.09, 21.87], [-0.02, 4.09, 21.92], [0.01, 4.06, 23.82], [0.03, 6.09, 23.99], [-6.08, 8.15, 23.91], [3.93, 8.05, 25.61], [-0.01, 8.13, 6.57], [-0.0, 8.13, 8.44], [-0.0, 10.16, 8.43], [2.03, 8.13, 8.43], [-0.0, 4.07, 10.33], [-2.03, 2.03, 10.47], [-2.03, 2.03, 12.36], [2.03, 8.13, 12.36], [-4.06, 2.03, 12.36], [-2.03, 2.03, 14.26], [0.0, 8.13, 14.26], [0.0, 8.13, 16.16], [-4.06, 2.03, 16.16], [2.03, 8.13, 16.16], [0.0, 4.06, 18.06], [-2.03, 2.03, 18.06], [-2.03, 2.03, 19.96], [2.03, 8.13, 19.96], [-4.06, 2.03, 19.96], [-2.04, 2.04, 21.87], [0.01, 8.12, 21.88], [0.01, 8.13, 23.77], [-4.08, 2.06, 23.94], [2.02, 8.13, 23.8], [0.07, 3.82, 25.75], [-1.35, 10.58, 44.56], [-4.54, 9.27, 44.49], [-6.62, 5.11, 44.17], [-3.67, 5.93, 44.15], [-6.56, 5.23, 41.27], [-1.61, 10.05, 41.15], [-3.62, 6.04, 41.16], [-4.77, 8.82, 40.95], [-3.63, 6.01, 38.13], [-6.8, 4.75, 37.92], [-4.77, 8.81, 37.92], [-1.85, 9.59, 37.71], [-4.76, 8.84, 34.89], [-3.87, 5.55, 34.68], [-1.83, 9.61, 34.68], [-7.04, 4.29, 34.47], [-1.84, 9.6, 31.65], [-5.0, 8.35, 31.49], [-7.05, 4.26, 31.43], [-4.12, 5.02, 31.24], [-7.01, 4.34, 28.46], [2.0, 7.14, 27.71], [-0.04, 3.1, 28.26], [-5.3, 7.81, 28.23], [2.72, 8.55, 44.56], [-0.48, 7.23, 44.49], [-2.56, 3.08, 44.17], [0.39, 3.9, 44.15], [-2.5, 3.19, 41.27], [2.45, 8.02, 41.15], [0.44, 4.0, 41.16], [-0.71, 6.79, 40.95], [0.43, 3.98, 38.13], [-2.74, 2.72, 37.92], [-0.71, 6.78, 37.92], [2.22, 7.55, 37.71], [-0.69, 6.8, 34.89], [0.2, 3.51, 34.68], [2.23, 7.58, 34.68], [-2.97, 2.25, 34.47], [2.23, 7.56, 31.65], [-0.94, 6.33, 31.43], [-2.99, 2.21, 31.42], [-0.06, 3.02, 31.24], [-2.93, 2.27, 28.43], [-2.06, 9.14, 27.73], [-4.1, 5.07, 28.26], [-1.25, 5.82, 28.1]], "largest_force_eV_per_A": 0.039}, "notes_on_the_results": {"warnings": ["In r²SCAN's narrower gaps the two crystals' bands overlap, so charge that passes between them may make the offsets too small."]}, "run_times": ["structure search with the learned potential PET-MAD and D3 (173 atoms): 652 s on 16 vCPUs (AMD EPYC).", "r²SCAN+rVV10 potentials and edges of a bulk crystal in our DFT code, 2 runs (4 to 5 atoms): 5 s each on 16 vCPUs (AMD EPYC).", "HSE06 band edges of a bulk crystal in our DFT code, 2 runs (4 to 5 atoms): 6 to 10 s each on 16 vCPUs (AMD EPYC).", "r²SCAN+rVV10 relaxation of a slab in our DFT code, 3 runs (48 to 173 atoms): 64 to 705 s each on 16 vCPUs (Intel Xeon).", "r²SCAN+rVV10 single point of a slab in our DFT code (173 atoms): 233 s on 60 vCPUs (Intel Xeon).", "r²SCAN+rVV10 single point of a slab in our DFT code, 2 runs (48 to 125 atoms): 96 to 218 s each on 16 vCPUs (Intel Xeon)."]}